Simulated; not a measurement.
{"property": "how strain changes a point defect's energies", "host": "zinc-blende InP", "formula": "InP", "defect": "P on a site of In paired with Si on a site of In", "symbol": "P_In–Si_In", "method": "Plane-wave PAW DFT, in a supercell of 256 sites with one k-point away from Γ, Gaussian smearing of 0.01 eV and no symmetry, at 0 K and without vibrations, dispersion or spin–orbit coupling. Each charge starts from its own lowest site, structure and spin, which a search of many sites, rebonded shapes and random moves had found in r²SCAN and HSE06, without strain and with an older build. HSE06 relaxed the atoms to 0.005 eV/Å without strain, and to 0.01 at each strain of the series. DD-r²SCAN and r²SCAN each moved the atoms again, without strain. Each method has its own lattice and elastic constants, and its cutoff's middle is 390 eV in HSE06, 450 eV in DD-r²SCAN and 450 eV in r²SCAN. DD-r²SCAN is a dielectric-dependent global hybrid on r²SCAN, whose 10.3% of exact exchange is the inverse of r²SCAN's optical permittivity. Each relaxed cell was searched for lower electronic states, with an open shell's net spin held. A strained one starts from the unstrained structure and magnetic order, so another form may come lower under strain. Dipoles come from the stress less the perfect supercell's, averaged over the defect's own symmetry. Charged formation energies have Kumagai and Oba's correction, with r²SCAN's static permittivity and its slope in the strain. Their dipoles take the band edge's own slope, in place of the program's estimated offset.", "known_error": "Against measurements, and as a share of their mean size, HSE06 missed the volumes of 12 dopants in Si, Ge, GaAs and diamond by 20% on average, the pressure shifts of 16 levels in Si, Ge, GaAs and InP by 19%, and the traceless dipoles of 6 defects in Si and diamond by 26%, with every clear sign right. Most of those levels' shifts are largely the band's own. No other host was checked, and so no oxide or nitride.", "definitions": "Strain and stress are positive in tension. The conventional cell's a lies along x and its b in the plane of x and y, and tensors are listed as xx, yy, zz, yz, xz and xy. The elastic dipole is minus the formation energy's slope in the strain, with the atoms' chemical potentials fixed. The relaxation volume is that energy's slope in the pressure, where 1 Å³ is 6.24 meV/GPa. It's the crystal's change of volume at a fixed number of sites. An atom's listed neighbours are only its nearest, and may leave out bonds that are over about a tenth longer. A charged defect's values depend on where its electrons go, and have the Fermi level tied to the valence band's top unless they name the conduction band. Where a strain splits either edge, dipoles and slopes take its mean, while the series takes the highest valence state and the lowest conduction one. Under biaxial strain the crystal is a film on the named plane with a free face, and under uniaxial stress a bar along the named direction with free sides, both by linear elasticity. Slopes are for the printed orientation under each equivalent plane or direction. The series takes at each sign the one that lowers the energy most, as if the defect could turn. Each charge is oriented and turned by itself, so the difference of two charges' printed slopes needn't be a level's.", "notes": ["At the charge +3: In the search this pair lay above its separated parts at every Fermi level, so it isn't bound, and would last only while they can't move."], "host_crystal": {"space_group": "F-43m", "a_b_c_Å": {"HSE06": [5.902, 5.902, 5.902], "DD-r²SCAN": [5.892, 5.892, 5.892], "r²SCAN": [5.907, 5.907, 5.907]}, "volume_per_atom_Å3": {"HSE06": 25.7, "DD-r²SCAN": 25.57, "r²SCAN": 25.76}, "bulk_modulus_GPa": {"HSE06": 69, "DD-r²SCAN": 71, "r²SCAN": 68}, "elastic_constants_in_HSE06_GPa": {"C11": 100, "C12": 54, "C44": 47}, "band_gap_eV": {"HSE06": 1.36, "DD-r²SCAN": 1.53, "r²SCAN": 1.03}, "gap_under_pressure_meV_per_GPa": {"HSE06": 88.5, "DD-r²SCAN": 87.7, "r²SCAN": 85.5}, "dipole_to_add_per_unit_charge_for_the_conduction_band_in_HSE06_eV": [6.1, 6.1, 6.1, 0.0, 0.0, 0.0]}, "states": [{"charge": 3, "net_spin_μB": 0, "structure_in_HSE06": {"point_group_within_0.04_Å": "m", "in_words": "One Si has 4 P at 2.28 to 2.43 Å, and lies on a site of In, which in the perfect crystal has 4 neighbours at a mean 2.56 Å. One P has 4 P at 2.24 to 2.34 Å, and lies on a site of In, which in the perfect crystal has 4 neighbours at a mean 2.56 Å. The host's other largest moves are P by 0.39 Å and P by 0.35 Å.", "nearest_atoms_Å": ["P 1.43 -0.02 1.43", "Si -1.43 0.02 -1.43", "P 2.78 1.25 0.17", "P 0.17 1.25 2.78", "P 2.71 -1.35 2.71", "P -2.82 1.28 -0.13", "P -0.13 1.28 -2.82", "P -2.73 -1.39 -2.73", "P 0.03 -1.27 0.03"]}, "Bader_charges_and_volumes_in_HSE06": "Si +1.83 e and 11.3 Å³; P +0.02 e and 19.1 Å³; the perfect host's In +0.99 e and 21.4 Å³; the perfect host's P -0.99 e and 30.0 Å³", "elastic_dipole_eV": {"HSE06": [-11.3, -9.9, -11.3, 0.0, -0.4, 0.0], "DD-r²SCAN": [-11.4, -10.0, -11.4, 0.0, -0.4, 0.0], "r²SCAN": [-10.7, -9.5, -10.7, 0.0, -0.3, 0.0]}, "relaxation_volume_Å3": {"HSE06": -25.1, "DD-r²SCAN": -24.6, "r²SCAN": -24.2}, "relaxation_volume_with_the_Fermi_level_at_the_conduction_band_Å3": {"HSE06": 17.5, "DD-r²SCAN": 17.5, "r²SCAN": 16.8}, "slopes_of_the_formation_energy": {"meV_per_%_of_biaxial_strain": {"(0 0 1), (1 0 0)": {"HSE06": 91, "DD-r²SCAN": 90, "r²SCAN": 85}, "(0 1 0)": {"HSE06": 120, "DD-r²SCAN": 118, "r²SCAN": 111}}, "meV_per_%_of_strain_under_uniaxial_stress": {"[1 1 0], [1 -1 0], [0 1 1], [0 1 -1]": {"HSE06": 45, "DD-r²SCAN": 45, "r²SCAN": 42}, "[1 0 -1]": {"HSE06": 55, "DD-r²SCAN": 55, "r²SCAN": 52}, "[1 0 1]": {"HSE06": 64, "DD-r²SCAN": 63, "r²SCAN": 58}}}}, {"charge": 2, "net_spin_μB": 1, "structure_in_HSE06": {"point_group_within_0.04_Å": "m", "in_words": "One Si has 4 P at 2.28 to 2.31 Å, and lies on a site of In, which in the perfect crystal has 4 neighbours at a mean 2.56 Å. One P has 3 P at 2.25 Å, and lies on a site of In, which in the perfect crystal has 4 neighbours at a mean 2.56 Å. The host's other largest moves are P by 0.31 Å. The largest moments, in μB, are 0.34 on P and 0.21 on P.", "nearest_atoms_Å": ["P 1.53 -1.53 -0.04", "Si -1.53 1.53 0.04", "P 2.84 -2.84 1.25", "P 0.22 -2.82 -1.33", "P 2.82 -0.22 -1.33", "P -0.20 0.20 1.32", "P -2.87 2.87 1.35", "P -2.84 0.18 -1.30", "P -0.18 2.84 -1.30"]}, "Bader_charges_and_volumes_in_HSE06": "Si +1.96 e and 10.3 Å³; P +0.06 e and 20.9 Å³", "elastic_dipole_eV": {"HSE06": [-9.8, -9.8, -12.0, 2.5, -2.5, -4.4], "DD-r²SCAN": [-9.8, -9.8, -12.0, 2.6, -2.6, -4.5], "r²SCAN": [-9.3, -9.3, -11.5, 2.5, -2.5, -4.3]}, "relaxation_volume_Å3": {"HSE06": -24.4, "DD-r²SCAN": -23.8, "r²SCAN": -23.6}, "relaxation_volume_with_the_Fermi_level_at_the_conduction_band_Å3": {"HSE06": 4.0, "DD-r²SCAN": 4.3, "r²SCAN": 3.8}, "slopes_of_the_formation_energy": {"meV_per_%_of_biaxial_strain": {"(0 0 1)": {"HSE06": 68, "DD-r²SCAN": 65, "r²SCAN": 61}, "(0 1 0), (1 0 0)": {"HSE06": 113, "DD-r²SCAN": 111, "r²SCAN": 107}}, "meV_per_%_of_strain_under_uniaxial_stress": {"[1 1 0]": {"HSE06": 78, "DD-r²SCAN": 77, "r²SCAN": 74}, "[1 -1 0]": {"HSE06": -11, "DD-r²SCAN": -13, "r²SCAN": -13}, "[1 0 -1], [0 1 1]": {"HSE06": 30, "DD-r²SCAN": 29, "r²SCAN": 28}, "[0 1 -1], [1 0 1]": {"HSE06": 81, "DD-r²SCAN": 81, "r²SCAN": 78}}}}, {"charge": 1, "net_spin_μB": 0, "structure_in_HSE06": {"point_group_within_0.04_Å": "m", "in_words": "One Si has 4 P at 2.20 to 2.33 Å, and lies 0.19 Å from a site of In, which in the perfect crystal has 4 neighbours at a mean 2.56 Å. One P has 3 P at 2.24 to 2.27 Å, and lies 0.23 Å from a site of In, which in the perfect crystal has 4 neighbours at a mean 2.56 Å. The host's other largest moves are P by 0.43 Å, P by 0.34 Å and P by 0.34 Å.", "nearest_atoms_Å": ["P 1.61 -1.61 -0.04", "Si -1.61 1.61 0.04", "P -0.29 0.29 1.19", "P 2.96 -2.96 1.16", "P 0.27 -2.85 -1.40", "P 2.85 -0.27 -1.40", "P -2.97 2.97 1.28", "P -2.86 0.22 -1.35", "P -0.22 2.86 -1.35"]}, "Bader_charges_and_volumes_in_HSE06": "Si +2.00 e and 9.9 Å³; P +0.10 e and 21.4 Å³", "elastic_dipole_eV": {"HSE06": [-9.0, -9.0, -14.9, 3.8, -3.8, -8.9], "DD-r²SCAN": [-8.9, -8.9, -15.2, 3.7, -3.7, -9.0], "r²SCAN": [-8.6, -8.6, -14.7, 3.4, -3.4, -8.7]}, "relaxation_volume_Å3": {"HSE06": -25.4, "DD-r²SCAN": -24.8, "r²SCAN": -24.9}, "relaxation_volume_with_the_Fermi_level_at_the_conduction_band_Å3": {"HSE06": -11.2, "DD-r²SCAN": -10.8, "r²SCAN": -11.2}, "slopes_of_the_formation_energy": {"meV_per_%_of_biaxial_strain": {"(0 0 1)": {"HSE06": 20, "DD-r²SCAN": 13, "r²SCAN": 11}, "(0 1 0), (1 0 0)": {"HSE06": 143, "DD-r²SCAN": 144, "r²SCAN": 139}}, "meV_per_%_of_strain_under_uniaxial_stress": {"[1 1 0]": {"HSE06": 99, "DD-r²SCAN": 98, "r²SCAN": 93}, "[1 -1 0]": {"HSE06": -80, "DD-r²SCAN": -85, "r²SCAN": -82}, "[1 0 -1], [0 1 1]": {"HSE06": 33, "DD-r²SCAN": 34, "r²SCAN": 35}, "[0 1 -1], [1 0 1]": {"HSE06": 109, "DD-r²SCAN": 108, "r²SCAN": 103}}}}], "levels": [{"transition": "(+3/+2)", "above_the_valence_band_eV": {"HSE06": 0.3, "DD-r²SCAN": 0.26, "r²SCAN": 0.02}, "growth_of_its_distance_from_the_valence_band_meV_per_GPa": {"HSE06": 5, "DD-r²SCAN": 5, "r²SCAN": 4}, "growth_of_its_distance_from_the_conduction_band_meV_per_GPa": {"HSE06": 84, "DD-r²SCAN": 82, "r²SCAN": 81}}, {"transition": "(+2/+1)", "above_the_valence_band_eV": {"HSE06": 0.47, "DD-r²SCAN": 0.53, "r²SCAN": 0.28}, "growth_of_its_distance_from_the_valence_band_meV_per_GPa": {"HSE06": -6, "DD-r²SCAN": -6, "r²SCAN": -8}, "growth_of_its_distance_from_the_conduction_band_meV_per_GPa": {"HSE06": 95, "DD-r²SCAN": 94, "r²SCAN": 94}}], "agreement_of_the_methods": "Each of the defect's volumes and slopes has 3 methods. Of the 27 that aren't close to zero, they agree on every sign, and their range is a median 6% of the largest size. They agree on the order of the charges' volumes.", "series_in_HSE06": {"hydrostatic_pressure": {"volume_change_%": [-1.5, 0.0, 1.5], "pressure_GPa": [1.08, 0.0, -1.0], "band_gap_eV": [1.456, 1.364, 1.272], "charge_+3": {"change_in_formation_energy_meV": [-166, 0, 156], "the_same_at_the_conduction_band_meV": [109, 0, -121], "mean_distance_from_Si_to_its_4_nearest_P_Å": [2.316, 2.328, 2.339], "mean_distance_from_P_to_its_4_nearest_P_Å": [2.259, 2.27, 2.28]}, "charge_+2": {"change_in_formation_energy_meV": [-162, 0, 152], "the_same_at_the_conduction_band_meV": [21, 0, -33], "mean_distance_from_Si_to_its_4_nearest_P_Å": [2.288, 2.298, 2.308], "mean_distance_from_P_to_its_3_nearest_P_Å": [2.239, 2.249, 2.258]}, "charge_+1": {"change_in_formation_energy_meV": [-171, 0, 158], "the_same_at_the_conduction_band_meV": [-79, 0, 66], "mean_distance_from_Si_to_its_4_nearest_P_Å": [2.274, 2.285, 2.295], "mean_distance_from_P_to_its_3_nearest_P_Å": [2.253, 2.262, 2.272]}, "(+3/+2)_above_the_valence_band_eV": [0.304, 0.3, 0.296], "(+2/+1)_above_the_valence_band_eV": [0.462, 0.471, 0.477]}, "biaxial_strain_on_(0 0 1)_unless_another_is_named": {"strain_%": [-2.0, -1.0, 0.0, 1.0, 2.0], "stress_GPa": [-2.05, -0.99, 0.0, 0.94, 1.82], "volume_change_per_unit_strain": 0.93, "band_gap_eV": [1.398, 1.384, 1.364, 1.24, 1.119], "rise_of_the_valence_top_beyond_its_mean_slope_meV": [75, 36, 0, 66, 127], "what_spin–orbit_coupling_would_add_to_that_rise_meV": [-3, -2, 0, -21, -28], "charge_+3": {"plane": ["(0 1 0)", "(0 1 0)", null, "(0 0 1)", "(0 0 1)"], "change_in_formation_energy_meV": [-31, -16, 0, 284, 547], "the_same_at_the_conduction_band_meV": [70, 43, 0, -89, -190], "mean_distance_from_Si_to_its_4_nearest_P_Å": [2.31, 2.319, 2.328, 2.334, 2.34], "mean_distance_from_P_to_its_4_nearest_P_Å": [2.254, 2.261, 2.27, 2.276, 2.282]}, "charge_+2": {"plane": ["(0 1 0)", "(0 1 0)", null, "(0 0 1)", "(0 0 1)"], "change_in_formation_energy_meV": [-96, -46, 0, 196, 376], "the_same_at_the_conduction_band_meV": [-28, -6, 0, -53, -114], "mean_distance_from_Si_to_its_4_nearest_P_Å": [2.286, 2.292, 2.298, 2.304, 2.31], "mean_distance_from_P_to_its_3_nearest_P_Å": [2.237, 2.243, 2.249, 2.254, 2.26]}, "charge_+1": {"plane": ["(0 1 0)", "(0 1 0)", null, "(0 0 1)", "(0 0 1)"], "change_in_formation_energy_meV": [-247, -116, 0, 83, 158], "the_same_at_the_conduction_band_meV": [-213, -97, 0, -42, -88], "mean_distance_from_Si_to_its_4_nearest_P_Å": [2.272, 2.278, 2.285, 2.29, 2.296], "mean_distance_from_P_to_its_3_nearest_P_Å": [2.252, 2.257, 2.262, 2.269, 2.276]}, "(+3/+2)_above_the_valence_band_eV": [0.235, 0.27, 0.3, 0.212, 0.13], "(+2/+1)_above_the_valence_band_eV": [0.319, 0.4, 0.471, 0.358, 0.252]}, "uniaxial_stress_along_[1 1 0]_unless_another_is_named": {"strain_%": [-1.0, 0.0, 1.0], "stress_GPa": [-0.97, 0.0, 0.94], "volume_change_per_unit_strain": 0.46, "band_gap_eV": [1.339, 1.364, 1.302], "rise_of_the_valence_top_beyond_its_mean_slope_meV": [51, 0, 32], "what_spin–orbit_coupling_would_add_to_that_rise_meV": [-18, 0, -8], "charge_+3": {"direction": ["[1 0 1]", null, "[1 1 0]"], "change_in_formation_energy_meV": [90, 0, 140], "the_same_at_the_conduction_band_meV": [14, 0, -48], "mean_distance_from_Si_to_its_4_nearest_P_Å": [2.323, 2.328, 2.33], "mean_distance_from_P_to_its_4_nearest_P_Å": [2.265, 2.27, 2.273]}, "charge_+2": {"direction": ["[0 1 -1]", null, "[1 -1 0]"], "change_in_formation_energy_meV": [20, 0, 51], "the_same_at_the_conduction_band_meV": [-30, 0, -73], "mean_distance_from_Si_to_its_4_nearest_P_Å": [2.295, 2.298, 2.301], "mean_distance_from_P_to_its_3_nearest_P_Å": [2.244, 2.249, 2.25]}, "charge_+1": {"direction": ["[0 1 -1]", null, "[1 -1 0]"], "change_in_formation_energy_meV": [-58, 0, -50], "the_same_at_the_conduction_band_meV": [-84, 0, -112], "mean_distance_from_Si_to_its_4_nearest_P_Å": [2.282, 2.285, 2.287], "mean_distance_from_P_to_its_3_nearest_P_Å": [2.256, 2.262, 2.264]}, "(+3/+2)_above_the_valence_band_eV": [0.231, 0.3, 0.212], "(+2/+1)_above_the_valence_band_eV": [0.392, 0.471, 0.37]}}, "run_times": ["HSE06 relaxation and search for lower states of the perfect supercell, in the DFT code (256 atoms): 72 s on one H200.", "HSE06 relaxation and search for lower states, in the DFT code, 3 runs (256 atoms): 74 to 79 s each on one H100.", "HSE06 relaxations and searches for lower states under strain of the perfect supercell, in the DFT code, 6 runs (256 atoms): 112 to 225 s each on one H200.", "HSE06 relaxations and searches for lower states under strain of the perfect supercell, in the DFT code (256 atoms): 220 s on one H100.", "HSE06 relaxations and searches for lower states under strain, in the DFT code, 3 runs (256 atoms): 503 to 550 s each on one H100.", "DD-r²SCAN relaxation and search for lower states of the perfect supercell, in the DFT code (256 atoms): 83 s on one H200.", "DD-r²SCAN relaxation and search for lower states, in the DFT code, 3 runs (256 atoms): 91 to 118 s each on one H100.", "r²SCAN relaxation and search for lower states of the perfect supercell, in the DFT code (256 atoms): 167 s on 32 vCPUs (AMD EPYC).", "r²SCAN relaxation and search for lower states, in the DFT code, 3 runs (256 atoms): 357 to 595 s each on 32 vCPUs (AMD EPYC 9755)."]}